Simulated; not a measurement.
{"series": "Paramagnetic pairs with an interstitial O in bixbyite In₂O₃, at the charge +2", "what_changes": "its partner (a small v is a vacancy)", "about": "These values are gathered from the members' own records, and the series may have further members that aren't given here. A pair of members is compared in the methods that have both. The methods disagree on it if two put it in opposite orders, each by more than any stated margin, and it's otherwise too close to tell if one is within that margin. Signs are counted likewise. A percentage is null where the mean size is within the margin. Agreement between methods doesn't show that they're right.", "quantities": [{"quantity": "the principal hyperfine coupling of ¹¹⁵In, for the shell and along the axis where it's largest in HSE06, in MHz", "methods_and_checks": ["These are calculated by DFT in VASP, in HSE06, a dielectric-dependent PBE0, r²SCAN and PBEsol, all at HSE06's static structure, with no spin–orbit coupling. Even in the hybrids, a small isotropic part can be off by tens of per cent or more for that reason, as each record's tests on radicals show. Each cell has one k-point. For the same spin density a coupling goes as 1/S. Against measured couplings, HSE06's median error in size was 7% for nuclei other than transition-metal guests' own, which passed our check, and 39% for those, which missed it: d³ and d⁵ ions were too small, and the d⁷ and d⁸ ions of Co, Ni and Cu too large."], "members": [{"member": "Si_In, S = 1/2", "note": "on site 2 of In's 2 kinds (6 O at a mean 2.19 Å in the crystal)", "HSE06": -31.4, "DD-PBE0": -31.1, "r²SCAN": -36.6, "PBEsol": -27.2}, {"member": "Ti_In, S = 1/2", "note": "on site 2 of In's 2 kinds (6 O at a mean 2.19 Å in the crystal)", "HSE06": -21.0, "DD-PBE0": -20.5, "r²SCAN": -26.1, "PBEsol": -25.2}], "agreement": {"margin": 1.0, "all methods": {"on_each_member's_sign": {"agree": 2, "disagree": 0}, "on_each_pair's_order": {"agree": 1, "disagree": 0}}, "DD-PBE0 against HSE06": {"on_each_member's_sign": {"agree": 2, "disagree": 0}, "on_each_pair's_order": {"agree": 1, "disagree": 0}, "mean_difference": 0.4, "mean_absolute_difference_as_percent_of_the_mean_size": 1.5, "mean_absolute_difference_in_changes_between_members_as_percent_of_their_mean_size": 1.9}, "r²SCAN against HSE06": {"on_each_member's_sign": {"agree": 2, "disagree": 0}, "on_each_pair's_order": {"agree": 1, "disagree": 0}, "mean_difference": -5.15, "mean_absolute_difference_as_percent_of_the_mean_size": 19.7, "mean_absolute_difference_in_changes_between_members_as_percent_of_their_mean_size": 1.0}, "PBEsol against HSE06": {"on_each_member's_sign": {"agree": 2, "disagree": 0}, "on_each_pair's_order": {"agree": 1, "disagree": 0}, "mean_difference": 0.0, "mean_absolute_difference_as_percent_of_the_mean_size": 16.0, "mean_absolute_difference_in_changes_between_members_as_percent_of_their_mean_size": 80.8}}}, {"quantity": "the principal hyperfine coupling of ¹⁷O, for the shell and along the axis where it's largest in HSE06, in MHz", "methods_and_checks": ["These are calculated by DFT in VASP, in HSE06, a dielectric-dependent PBE0, r²SCAN and PBEsol, all at HSE06's static structure, with no spin–orbit coupling. Even in the hybrids, a small isotropic part can be off by tens of per cent or more for that reason, as each record's tests on radicals show. Each cell has one k-point. For the same spin density a coupling goes as 1/S. Against measured couplings, HSE06's median error in size was 7% for nuclei other than transition-metal guests' own, which passed our check, and 39% for those, which missed it: d³ and d⁵ ions were too small, and the d⁷ and d⁸ ions of Co, Ni and Cu too large."], "members": [{"member": "Si_In, S = 1/2", "note": "on site 2 of In's 2 kinds (6 O at a mean 2.19 Å in the crystal)", "HSE06": -238.0, "DD-PBE0": -234.0, "r²SCAN": -235.0, "PBEsol": -170.0}, {"member": "Ti_In, S = 1/2", "note": "on site 2 of In's 2 kinds (6 O at a mean 2.19 Å in the crystal)", "HSE06": -235.0, "DD-PBE0": -231.0, "r²SCAN": -242.0, "PBEsol": -175.0}], "agreement": {"margin": 1.0, "all methods": {"on_each_member's_sign": {"agree": 2, "disagree": 0}, "on_each_pair's_order": {"agree": 0, "disagree": 1}}, "DD-PBE0 against HSE06": {"on_each_member's_sign": {"agree": 2, "disagree": 0}, "on_each_pair's_order": {"agree": 1, "disagree": 0}, "mean_difference": 4.0, "mean_absolute_difference_as_percent_of_the_mean_size": 1.7, "mean_absolute_difference_in_changes_between_members_as_percent_of_their_mean_size": 0.0}, "r²SCAN against HSE06": {"on_each_member's_sign": {"agree": 2, "disagree": 0}, "on_each_pair's_order": {"agree": 0, "disagree": 1}, "mean_difference": -2.0, "mean_absolute_difference_as_percent_of_the_mean_size": 2.1, "mean_absolute_difference_in_changes_between_members_as_percent_of_their_mean_size": 333.3}, "PBEsol against HSE06": {"on_each_member's_sign": {"agree": 2, "disagree": 0}, "on_each_pair's_order": {"agree": 0, "disagree": 1}, "mean_difference": 64.0, "mean_absolute_difference_as_percent_of_the_mean_size": 27.1, "mean_absolute_difference_in_changes_between_members_as_percent_of_their_mean_size": 266.7}}}]}